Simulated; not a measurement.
{"material": "C2/c BiO₂(100) on R-3m SrCN₂(01-12)", "family": "junctions of semiconductors and insulators", "design": {"substrate": "SrCN2", "film": "BiO2", "fit": 1}, "method": "One abrupt interface between two stoichiometric slabs in vacuum, at 0 K, with the film strained to the substrate. Indices are on the axes of each space group's standard setting. Each crystal was relaxed beforehand in r²SCAN+rVV10 in VASP. The learned potential PET-MAD ranked its faces and endings, and with D3 chose the arrangement, and but for magnetic metals and some other magnets set the film's thinning and inner displacements and each slab's far face, which DFT holds as they are. r²SCAN+rVV10 in our DFT code (PAW, 480 eV, dipole correction) relaxed up to 6 Å on each side of the interface, and the same atoms of each slab alone, for up to three pairs of endings. The values are those of the pair with the highest work of separation less the cost of its two cuts, which is the potential's less what the bare slabs gain in DFT. Band edges are those of the unstrained bulk crystals in HSE06, plus any spin–orbit shift from r²SCAN in VASP, lined up by the atoms' potentials in each slab's middle, and followed to the interface along any field there.", "check_against_measurements": {"summary": "The valence offsets were compared with published measurements on 103 pairs, whatever face was measured, and the conduction offsets on 40, many of them derived from measured gaps. They were 0.91 and 0.93 eV off (root mean square). Half of the valence offsets were within 0.38 eV, but 19 missed by over 1 eV, and the worst by 3.9 eV. Sorted afterwards, those with a face that is said to be made neutral by a partly filled plane, or with a warning of a field, did no better than predicting no change, and those with a gap of over 6 eV were about 1.2 eV off. The work and the dipole are unchecked. About a fifth of the library was added after this comparison: most of its magnets, ordered alloys and semimetals, every crystal of over 24 atoms, and those with Pr, Nd or a noble gas.", "properties": {"valence offset": {"bar": "missed, with a mean error in a change of 0.92 eV, against a bar of 0.35 and 1.76 for predicting no change", "least_change_taken_as_resolved": "0.95 eV"}, "conduction offset": {"bar": "missed, with a mean error in a change of 0.70 eV, against a bar of 0.35 and 1.42 for predicting no change", "least_change_taken_as_resolved": "0.95 eV"}}}, "known_limit": "Our DFT code often warns that a k-mesh, which is shifted off Γ, lacks the crystal's symmetry. For 107 bulk crystals with that warning, the HSE06 gaps were within 0.1 eV of VASP's. Its effect on the slabs is untested.", "warnings": ["Nothing tests how far the two crystals would react in time, or whether this interface could be grown. Other faces, endings or oxygen contents can give very different values."], "caution": "Some of these results are doubtful; see the notes after them.", "substrate": {"formula": "SrCN2", "space_group": "R-3m", "lattice_lengths_A": [3.952, 3.952, 15.122], "face": "(01-12)", "cells_in_the_ending": 1, "outer_planes_before_relaxing": "N, SrC at 0.5 Å, N at 1.0 Å", "on_the_relaxed_bare_face": "each element's outermost atom lies at a depth of 0.0 Å for N, 0.4 Å for C and 0.4 Å for Sr", "hse06_gap_eV": 4.41, "r2scan_rvv10_gap_without_spin_orbit_coupling_eV": 3.46, "spin_orbit_coupling_included": true, "bare_ionisation_energy_eV": 5.08, "bare_electron_affinity_eV": 0.68}, "film": {"formula": "BiO2", "space_group": "C2/c", "lattice_lengths_A": [12.357, 5.165, 5.562], "face": "(100)", "cells_in_the_ending": 1, "outer_planes_before_relaxing": "Bi, O₂ at 1.1 Å, O₂ at 2.1 Å, Bi₂ at 2.9 Å (the cut goes through a plane of Bi₂, and leaves it partly filled, with Bi)", "on_the_relaxed_bare_face": "each element's outermost atom lies at a depth of 0.0 Å for Bi and 0.4 Å for O", "note": "The lattice lengths are the unstrained crystal's, and the bare levels the strained film's.", "hse06_gap_eV": 2.31, "r2scan_rvv10_gap_without_spin_orbit_coupling_eV": 1.63, "spin_orbit_coupling_included": true, "bare_ionisation_energy_eV": 6.32, "bare_electron_affinity_eV": 4.01}, "fit": "3 cells of BiO₂(100) on 4 of SrCN₂(01-12), with [001] along [01-1-1], in 87.5 Å² and 240 atoms; the film is strained by +2.0% and −0.5% in the plane and +0.0% along its normal", "values": {"valence_offset_eV": -1.71, "conduction_offset_eV": -3.81, "work_of_separation_J_per_m2": 0.53, "shortest_distance_across_A": 2.52, "interface_dipole_eV": -0.48, "alignment": "staggered (type II), with the lower conduction edge in BiO₂ and the higher valence edge in SrCN₂"}, "standard_errors": {}, "definitions": {"valence_offset_eV": "The film's valence edge less the substrate's.", "conduction_offset_eV": "The film's conduction edge less the substrate's.", "work_of_separation_J_per_m2": "The energy to part the interface into two relaxed slabs, with the film still strained.", "shortest_distance_across_A": "The shortest distance between an atom of the substrate and one of the film.", "interface_dipole_eV": "How far joining raises the film's levels against the substrate's, from where a common vacuum level puts them."}, "search": ["the learned potential PET-MAD, with D3's dispersion, relaxed 32 placings, and has a work of separation of 0.64 J/m² for this one", "SrCN₂ ends, before relaxing and in one cell of its face, in N, SrC at 0.5 Å, N at 1.0 Å", "BiO₂ ends, before relaxing and in one cell of its face, in Bi, O₂ at 1.1 Å, O₂ at 2.1 Å, Bi₂ at 2.9 Å (the cut goes through a plane of Bi₂, and leaves it partly filled, with Bi)"], "other_endings": [], "bonding": "shortest distance across 2.52 Å (O–Sr, the film's atom first); contacts within 1.17 times their covalent radii and 0.7 Å of both atoms' shortest: O–Sr 8.0 per nm² at 2.52–3.05 Å, Bi–C 1.1 per nm² at 2.60 Å", "structure": {"cell_A": [[0.0, 5.533, 0.0], [-15.809, 0.0, 0.0], [0.0, 0.0, 53.76]], "symbols": "N Sr C N N Sr C N N Sr C N N Sr C N N Sr C N N Sr C N N Sr C N N Sr C N N Sr C N N Sr C N N Sr C N N Sr C N N Sr C N N Sr C N N Sr C N N Sr C N N Sr C N N Sr C N N Sr C N N Sr C N N Sr C N N Sr C N N Sr C N N Sr C N Bi O O O O Bi Bi O O O O Bi Bi O O O O Bi Bi O O O O Bi Bi O O O O Bi Bi O O O O Bi Bi O O O O Bi Bi O O O O Bi Bi O O O O Bi Bi O O O O Bi Bi O O O O Bi Bi O O O O Bi Bi O O O O Bi Bi O O O O Bi Bi O O O O Bi Bi O O O O Bi Bi O O O O Bi Bi O O O O Bi Bi O O O O Bi Bi O O O O Bi Bi O O O O Bi Bi O O O O Bi Bi O O O O Bi Bi O O O O Bi", "substrate_atoms": 96, "positions_from_the_learned_potential_A": [[-7.9, 2.3, 6.69], [-9.88, 3.84, 7.08], [-11.85, 1.14, 7.04], [-11.85, 5.49, 7.42], [-9.88, 3.76, 9.65], [-11.86, 5.4, 10.09], [-9.88, 2.62, 10.12], [-9.88, 1.5, 10.6], [-7.9, 5.19, 12.72], [-9.88, 1.3, 13.23], [-11.86, 4.07, 13.23], [-11.86, 2.94, 13.73], [-9.88, 1.07, 15.84], [-11.86, 2.71, 16.34], [-9.88, 5.48, 16.34], [-9.88, 4.35, 16.85], [-7.92, 2.51, 18.95], [-9.92, 4.13, 19.48], [-11.88, 1.36, 19.51], [-11.87, 0.25, 20.04], [-9.84, 3.94, 22.07], [-11.83, 5.46, 22.75], [-9.88, 2.75, 22.42], [-9.9, 1.59, 22.77], [-3.95, 2.3, 6.69], [-5.93, 3.84, 7.08], [-7.9, 1.14, 7.04], [-7.9, 5.49, 7.42], [-5.93, 3.76, 9.65], [-7.9, 5.4, 10.09], [-5.93, 2.62, 10.12], [-5.93, 1.5, 10.6], [-3.95, 5.19, 12.72], [-5.93, 1.3, 13.23], [-7.9, 4.07, 13.23], [-7.9, 2.94, 13.73], [-5.93, 1.07, 15.84], [-7.9, 2.71, 16.34], [-5.93, 5.48, 16.34], [-5.93, 4.35, 16.85], [-3.95, 2.59, 18.93], [-5.88, 4.16, 19.52], [-7.92, 1.37, 19.41], [-7.93, 0.24, 19.87], [-5.8, 4.15, 22.18], [-7.91, 0.08, 22.39], [-5.87, 2.95, 22.42], [-6.05, 1.78, 22.73], [-15.81, 2.3, 6.69], [-1.97, 3.84, 7.08], [-3.95, 1.14, 7.04], [-3.95, 5.49, 7.42], [-1.98, 3.76, 9.65], [-3.95, 5.4, 10.09], [-1.98, 2.62, 10.12], [-1.98, 1.5, 10.6], [-0.0, 5.19, 12.72], [-1.98, 1.3, 13.23], [-3.95, 4.07, 13.23], [-3.95, 2.94, 13.73], [-1.98, 1.07, 15.84], [-3.95, 2.71, 16.34], [-1.98, 5.48, 16.34], [-1.98, 4.35, 16.85], [-15.79, 2.47, 18.95], [-2.0, 4.19, 19.51], [-3.96, 1.4, 19.26], [-3.97, 0.23, 19.56], [-1.66, 3.39, 21.92], [-4.6, 0.05, 24.07], [-2.06, 2.26, 22.19], [-2.43, 1.19, 22.69], [-11.85, 2.3, 6.69], [-13.83, 3.84, 7.08], [-15.81, 1.14, 7.04], [-15.81, 5.49, 7.42], [-13.83, 3.76, 9.65], [-15.81, 5.4, 10.09], [-13.83, 2.62, 10.12], [-13.83, 1.5, 10.6], [-11.86, 5.19, 12.72], [-13.83, 1.3, 13.23], [0.0, 4.07, 13.23], [-15.81, 2.94, 13.73], [-13.83, 1.07, 15.84], [0.0, 2.71, 16.34], [-13.83, 5.48, 16.34], [-13.83, 4.35, 16.85], [-11.89, 2.47, 18.97], [-13.89, 4.19, 19.52], [-0.03, 1.38, 19.53], [-0.05, 0.29, 20.09], [-13.89, 3.82, 22.08], [-0.17, 5.31, 22.93], [-13.98, 2.62, 22.3], [-13.99, 1.46, 22.71], [-4.66, 3.19, 47.07], [-5.6, 5.05, 46.61], [-1.27, 2.39, 46.54], [-3.93, 1.78, 45.47], [-3.31, 4.31, 45.6], [-4.9, 0.02, 44.76], [-2.14, 2.76, 44.72], [-5.84, 3.89, 43.83], [-1.26, 1.07, 43.87], [-3.97, 0.49, 42.97], [-3.06, 3.26, 42.92], [-2.32, 5.14, 41.83], [-4.73, 2.37, 41.83], [-3.07, 1.48, 40.72], [-3.98, 4.25, 40.73], [-1.22, 3.64, 39.75], [-5.82, 0.87, 39.75], [-2.2, 1.97, 38.9], [-4.84, 4.73, 38.9], [-3.19, 0.3, 38.05], [-3.85, 3.07, 38.04], [-1.34, 2.45, 37.07], [-5.71, 5.22, 37.07], [-4.95, 1.56, 35.97], [-2.09, 4.32, 35.97], [-5.71, 3.43, 34.86], [-1.34, 0.67, 34.87], [-3.86, 0.06, 33.89], [-3.19, 2.82, 33.89], [-4.84, 3.92, 33.04], [-2.21, 1.15, 33.04], [-5.82, 2.25, 32.19], [-1.22, 5.02, 32.18], [-3.97, 4.41, 31.21], [-3.07, 1.64, 31.21], [-2.32, 3.51, 30.11], [-4.73, 0.74, 30.11], [-3.05, 5.4, 28.96], [-3.96, 2.62, 28.96], [-1.32, 2.16, 27.85], [-5.73, 4.88, 27.97], [-2.15, 0.35, 27.16], [-4.85, 3.15, 27.17], [-3.21, 4.25, 26.31], [-3.78, 1.52, 26.24], [-1.4, 0.71, 25.24], [-5.69, 3.5, 25.29], [-2.24, 2.65, 24.8], [-9.93, 3.19, 47.07], [-10.87, 5.05, 46.61], [-6.54, 2.39, 46.54], [-9.2, 1.78, 45.47], [-8.58, 4.31, 45.6], [-10.17, 0.02, 44.76], [-7.41, 2.76, 44.72], [-11.1, 3.89, 43.83], [-6.53, 1.07, 43.87], [-9.24, 0.49, 42.97], [-8.33, 3.26, 42.92], [-7.59, 5.14, 41.83], [-10.0, 2.37, 41.83], [-8.34, 1.48, 40.72], [-9.25, 4.25, 40.73], [-6.49, 3.64, 39.75], [-11.09, 0.87, 39.75], [-7.47, 1.97, 38.9], [-10.11, 4.73, 38.9], [-8.46, 0.3, 38.05], [-9.12, 3.07, 38.04], [-6.6, 2.45, 37.07], [-10.98, 5.22, 37.07], [-10.22, 1.56, 35.97], [-7.36, 4.32, 35.97], [-10.98, 3.43, 34.86], [-6.61, 0.67, 34.87], [-9.13, 0.06, 33.89], [-8.46, 2.82, 33.89], [-10.11, 3.92, 33.04], [-7.48, 1.15, 33.04], [-11.09, 2.25, 32.19], [-6.49, 5.02, 32.18], [-9.24, 4.41, 31.21], [-8.34, 1.64, 31.21], [-7.59, 3.51, 30.11], [-10.0, 0.74, 30.11], [-8.3, 5.41, 28.99], [-9.24, 2.64, 28.99], [-6.48, 2.06, 27.94], [-11.0, 4.87, 28.04], [-7.42, 0.34, 27.17], [-10.12, 3.16, 27.19], [-8.34, 4.13, 26.44], [-8.98, 1.54, 26.31], [-6.75, 0.73, 25.19], [-10.96, 3.49, 25.36], [-7.63, 2.68, 24.8], [-15.2, 3.19, 47.07], [-0.33, 5.05, 46.61], [-11.81, 2.39, 46.54], [-14.47, 1.78, 45.47], [-13.85, 4.31, 45.6], [-15.44, 0.02, 44.76], [-12.68, 2.76, 44.72], [-0.57, 3.89, 43.83], [-11.8, 1.07, 43.87], [-14.51, 0.49, 42.97], [-13.6, 3.26, 42.92], [-12.86, 5.14, 41.83], [-15.27, 2.37, 41.83], [-13.61, 1.48, 40.72], [-14.52, 4.25, 40.73], [-11.76, 3.64, 39.75], [-0.55, 0.87, 39.75], [-12.74, 1.97, 38.9], [-15.38, 4.73, 38.9], [-13.73, 0.3, 38.05], [-14.39, 3.07, 38.04], [-11.87, 2.45, 37.07], [-0.44, 5.22, 37.07], [-15.49, 1.56, 35.97], [-12.63, 4.32, 35.97], [-0.44, 3.43, 34.86], [-11.88, 0.67, 34.87], [-14.4, 0.06, 33.89], [-13.73, 2.82, 33.89], [-15.38, 3.92, 33.04], [-12.75, 1.15, 33.04], [-0.55, 2.25, 32.19], [-11.76, 5.02, 32.18], [-14.51, 4.41, 31.21], [-13.61, 1.64, 31.21], [-12.86, 3.51, 30.11], [-15.27, 0.74, 30.11], [-13.58, 5.42, 28.99], [-14.57, 2.64, 29.0], [-11.77, 2.07, 27.98], [-0.49, 4.88, 27.96], [-12.65, 0.33, 27.18], [-15.39, 3.16, 27.17], [-13.63, 4.13, 26.48], [-14.25, 1.55, 26.34], [-12.03, 0.7, 25.22], [-0.3, 3.45, 25.21], [-12.89, 2.66, 24.9]], "relaxed_positions_A": [[-7.9, 2.3, 6.69], [-9.88, 3.84, 7.08], [-11.85, 1.14, 7.04], [-11.85, 5.49, 7.42], [-9.88, 3.76, 9.65], [-11.86, 5.4, 10.09], [-9.88, 2.62, 10.12], [-9.88, 1.5, 10.6], [-7.9, 5.19, 12.72], [-9.88, 1.3, 13.23], [-11.86, 4.07, 13.23], [-11.86, 2.94, 13.73], [-9.88, 1.07, 15.84], [-11.86, 2.71, 16.34], [-9.88, 5.48, 16.34], [-9.88, 4.35, 16.85], [-7.92, 2.52, 18.97], [-9.94, 4.12, 19.42], [-11.89, 1.35, 19.52], [-11.86, 0.24, 20.05], [-9.83, 3.93, 22.05], [-11.83, 5.47, 22.68], [-9.87, 2.76, 22.42], [-9.88, 1.6, 22.82], [-3.95, 2.3, 6.69], [-5.93, 3.84, 7.08], [-7.9, 1.14, 7.04], [-7.9, 5.49, 7.42], [-5.93, 3.76, 9.65], [-7.9, 5.4, 10.09], [-5.93, 2.62, 10.12], [-5.93, 1.5, 10.6], [-3.95, 5.19, 12.72], [-5.93, 1.3, 13.23], [-7.9, 4.07, 13.23], [-7.9, 2.94, 13.73], [-5.93, 1.07, 15.84], [-7.9, 2.71, 16.34], [-5.93, 5.48, 16.34], [-5.93, 4.35, 16.85], [-3.95, 2.57, 18.94], [-5.87, 4.16, 19.44], [-7.93, 1.37, 19.38], [-7.95, 0.21, 19.8], [-5.82, 4.16, 22.17], [-7.95, 0.09, 22.28], [-5.94, 2.97, 22.41], [-6.13, 1.79, 22.72], [-15.81, 2.3, 6.69], [-1.97, 3.84, 7.08], [-3.95, 1.14, 7.04], [-3.95, 5.49, 7.42], [-1.98, 3.76, 9.65], [-3.95, 5.4, 10.09], [-1.98, 2.62, 10.12], [-1.98, 1.5, 10.6], [0.0, 5.19, 12.72], [-1.98, 1.3, 13.23], [-3.95, 4.07, 13.23], [-3.95, 2.94, 13.73], [-1.98, 1.07, 15.84], [-3.95, 2.71, 16.34], [-1.98, 5.48, 16.34], [-1.98, 4.35, 16.85], [-15.78, 2.42, 18.96], [-1.98, 4.14, 19.49], [-3.94, 1.37, 19.25], [-3.94, 0.19, 19.54], [-1.61, 3.29, 21.95], [-4.61, 0.07, 23.99], [-2.08, 2.18, 22.17], [-2.53, 1.12, 22.64], [-11.85, 2.3, 6.69], [-13.83, 3.84, 7.08], [-15.81, 1.14, 7.04], [-15.81, 5.49, 7.42], [-13.83, 3.76, 9.65], [-15.81, 5.4, 10.09], [-13.83, 2.62, 10.12], [-13.83, 1.5, 10.6], [-11.86, 5.19, 12.72], [-13.83, 1.3, 13.23], [0.0, 4.07, 13.23], [-15.81, 2.94, 13.73], [-13.83, 1.07, 15.84], [0.0, 2.71, 16.34], [-13.83, 5.48, 16.34], [-13.83, 4.35, 16.85], [-11.91, 2.46, 18.99], [-13.89, 4.18, 19.47], [-0.02, 1.34, 19.55], [-0.06, 0.26, 20.14], [-13.87, 3.81, 22.06], [-0.17, 5.32, 22.79], [-13.96, 2.61, 22.3], [-13.98, 1.45, 22.7], [-4.64, 3.24, 47.02], [-5.58, 5.1, 46.56], [-1.25, 2.44, 46.49], [-3.91, 1.83, 45.42], [-3.29, 4.36, 45.55], [-4.88, 0.07, 44.71], [-2.12, 2.81, 44.67], [-5.81, 3.93, 43.78], [-1.24, 1.11, 43.81], [-3.95, 0.54, 42.92], [-3.03, 3.3, 42.87], [-2.3, 5.19, 41.77], [-4.7, 2.42, 41.78], [-3.05, 1.52, 40.67], [-3.95, 4.29, 40.68], [-1.2, 3.68, 39.7], [-5.8, 0.91, 39.7], [-2.18, 2.01, 38.84], [-4.82, 4.78, 38.85], [-3.17, 0.34, 37.99], [-3.83, 3.11, 37.99], [-1.31, 2.5, 37.02], [-5.69, 5.27, 37.02], [-4.93, 1.61, 35.91], [-2.07, 4.37, 35.91], [-5.69, 3.48, 34.81], [-1.32, 0.71, 34.82], [-3.84, 0.1, 33.84], [-3.17, 2.87, 33.84], [-4.82, 3.96, 32.98], [-2.18, 1.2, 32.98], [-5.8, 2.3, 32.13], [-1.2, 5.07, 32.13], [-3.95, 4.45, 31.16], [-3.05, 1.69, 31.15], [-2.3, 3.56, 30.05], [-4.7, 0.79, 30.05], [-3.05, 5.44, 28.92], [-3.94, 2.66, 28.93], [-1.25, 2.11, 27.93], [-5.75, 4.85, 27.99], [-2.12, 0.37, 27.12], [-4.85, 3.16, 27.13], [-3.19, 4.26, 26.28], [-3.73, 1.57, 26.21], [-1.38, 0.8, 25.24], [-5.71, 3.52, 25.29], [-2.25, 2.7, 24.71], [-9.91, 3.24, 47.02], [-10.85, 5.1, 46.56], [-6.52, 2.44, 46.49], [-9.18, 1.83, 45.42], [-8.56, 4.36, 45.55], [-10.15, 0.07, 44.71], [-7.39, 2.81, 44.67], [-11.08, 3.93, 43.78], [-6.51, 1.11, 43.81], [-9.22, 0.54, 42.92], [-8.3, 3.3, 42.87], [-7.57, 5.19, 41.77], [-9.97, 2.42, 41.78], [-8.32, 1.52, 40.67], [-9.22, 4.29, 40.68], [-6.47, 3.68, 39.7], [-11.07, 0.91, 39.7], [-7.45, 2.01, 38.84], [-10.09, 4.78, 38.85], [-8.44, 0.34, 37.99], [-9.1, 3.11, 37.99], [-6.58, 2.5, 37.02], [-10.96, 5.27, 37.02], [-10.2, 1.61, 35.91], [-7.34, 4.37, 35.91], [-10.96, 3.48, 34.81], [-6.59, 0.71, 34.82], [-9.11, 0.1, 33.84], [-8.44, 2.87, 33.84], [-10.09, 3.96, 32.98], [-7.45, 1.2, 32.98], [-11.07, 2.3, 32.13], [-6.47, 5.07, 32.13], [-9.22, 4.45, 31.16], [-8.32, 1.69, 31.15], [-7.57, 3.56, 30.05], [-9.97, 0.79, 30.05], [-8.3, 5.45, 28.95], [-9.22, 2.67, 28.96], [-6.44, 2.03, 27.96], [-11.01, 4.84, 28.05], [-7.41, 0.34, 27.13], [-10.11, 3.16, 27.15], [-8.33, 4.14, 26.42], [-8.95, 1.57, 26.3], [-6.72, 0.76, 25.21], [-11.01, 3.52, 25.38], [-7.63, 2.67, 24.73], [-15.18, 3.24, 47.02], [-0.31, 5.1, 46.56], [-11.79, 2.44, 46.49], [-14.45, 1.83, 45.42], [-13.83, 4.36, 45.55], [-15.42, 0.07, 44.71], [-12.66, 2.81, 44.67], [-0.54, 3.93, 43.78], [-11.78, 1.11, 43.81], [-14.49, 0.54, 42.92], [-13.57, 3.3, 42.87], [-12.84, 5.19, 41.77], [-15.24, 2.42, 41.78], [-13.59, 1.52, 40.67], [-14.49, 4.29, 40.68], [-11.74, 3.68, 39.7], [-0.53, 0.91, 39.7], [-12.72, 2.01, 38.84], [-15.36, 4.78, 38.85], [-13.71, 0.34, 37.99], [-14.37, 3.11, 37.99], [-11.85, 2.5, 37.02], [-0.42, 5.27, 37.02], [-15.47, 1.61, 35.91], [-12.61, 4.37, 35.91], [-0.42, 3.48, 34.81], [-11.86, 0.71, 34.82], [-14.38, 0.1, 33.84], [-13.71, 2.87, 33.84], [-15.36, 3.96, 32.98], [-12.72, 1.2, 32.98], [-0.53, 2.3, 32.13], [-11.74, 5.07, 32.13], [-14.49, 4.45, 31.16], [-13.59, 1.69, 31.15], [-12.84, 3.56, 30.05], [-15.24, 0.79, 30.05], [-13.57, 5.45, 28.95], [-14.54, 2.69, 28.98], [-11.71, 2.03, 27.99], [-0.5, 4.86, 27.98], [-12.62, 0.33, 27.14], [-15.4, 3.18, 27.15], [-13.64, 4.17, 26.46], [-14.22, 1.59, 26.33], [-12.0, 0.76, 25.22], [-0.35, 3.51, 25.24], [-12.92, 2.67, 24.85]], "largest_force_eV_per_A": 0.032}, "notes_on_the_results": {"warnings": ["BiO₂'s bare levels, and so the dipole, are those of its partly filled plane, and may be far from a real surface's. So may the line-up, where the crystals hardly bond.", "The joined cell has rearranged, moving an atom of Sr in SrCN₂ by 1.6 Å, and another search could end elsewhere."]}, "run_times": ["structure search with the learned potential PET-MAD and D3 (240 atoms): 672 s on 16 vCPUs (Intel Xeon).", "r²SCAN+rVV10 potentials and edges of a bulk crystal in our DFT code, 2 runs (4 to 12 atoms): 8 to 20 s each on 16 vCPUs (AMD EPYC).", "HSE06 band edges of a bulk crystal in our DFT code, 2 runs (4 to 12 atoms): 6 to 13 s each on 16 vCPUs (AMD EPYC).", "r²SCAN+rVV10 relaxation of a slab in our DFT code, 3 runs (96 to 240 atoms): 225 to 1,512 s each on 16 vCPUs (Intel Xeon).", "r²SCAN+rVV10 single point of a slab in our DFT code, 3 runs (96 to 240 atoms): 34 to 386 s each on 16 vCPUs (AMD EPYC, Intel Xeon)."]}